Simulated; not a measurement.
{"formula": "Ra2AcTaO6", "space_group": "C2/m", "property": "orbital make-up of the electronic states", "method": {"name": "r²SCAN, with Löwdin's projections of the states", "program": "our DFT code", "known_error": "In our tests on 61 crystals, our DFT code and VASP agreed within 0.05 eV on a centre and 1 point on a share nine times in ten, but another choice of orbitals often changes a share by 10 to 60% of itself, and typically moves a centre by 0.1 eV, or by 0.3 for an early metal's d and 0.7 for a metal's p."}, "notes": ["Our DFT code projects the states on free atoms' orbitals, made orthogonal by Löwdin's method, and our own script averages over energy, so counts and shares are approximate.", "A shell's centre is the mean energy of the middle 80% of its filled states, over all its element's atoms, and its marks are the means around their 10% and 90% points. Its count includes its share of the bonds, so a formally empty shell has one too.", "What a shell has below the lowest energy that is counted, as in the 2s bands of N, O and F, is left out, so its count can be short.", "Energies are from the valence-band top, and states are counted down to −12 eV. A shell may have gaps between its marks, so its centre is a mean and needn't be a level. Weight in a distant band can pull a mark far out, and the centre too.", "The shares of the highest filled and the lowest empty state are means over any states that are degenerate with them. Those within 0.3 eV can differ, since a flatter band nearby can outweigh that state.", "The rest of the states lies in shells that aren't named, such as most elements' outer s, or in no orbital, as between the atoms. Most metals' empty p shells aren't projected on, so their neighbours' counts and shares take in part of that weight.", "The empty d shell of Ra is projected on for the shares, and not for the counts.", "The d shells of Ra and Ac are wide enough to take in part of the neighbours' states, so their weight in the filled states can be too high.", "The f shell of Ac is empty in the free atom, so its count is mixed in from other states, and its weight in the filled states depends much on the projection.", "These states are calculated without spin–orbit coupling, which would split Ta 5d.", "The remaining notes are on the crystal's structure and ground state.", "Nearly all the compounds of Ra from which the hull is built are copies of like elements' compounds, so a missing competing phase is likelier than usual.", "In a wide-gap oxide of Ti, V, Nb, Ta, Mo or W, the gap in r²SCAN is typically 0 to 15% below the measured edge of absorption, by our tests."], "values": {"filled_shells": {"Ac 6d": {"electrons_per_atom": 1.3, "centre_eV": -2.43, "lower_mark_eV": -7.5, "upper_mark_eV": -0.8}, "Ac 5f": {"electrons_per_atom": 0.6, "centre_eV": -1.93, "lower_mark_eV": -8.1, "upper_mark_eV": -0.4}, "Ta 5d": {"electrons_per_atom": 2.4, "centre_eV": -2.98, "lower_mark_eV": -4.4, "upper_mark_eV": -2.4}, "O 2p": {"electrons_per_atom": 5.1, "centre_eV": -1.55, "lower_mark_eV": -3.4, "upper_mark_eV": -0.3}}, "shares_within_0.3_eV_of_the_valence_band_top_percent": {"O 2p": 92, "Ra 6d": 2, "Ac 5f": 1, "the rest": 5}, "shares_within_0.3_eV_of_the_conduction_band_bottom_percent": {"Ta 5d": 55, "Ac 6d": 27, "Ra 6d": 11, "O 2p": 3, "Ac 5f": 1, "the rest": 4}, "shares_of_the_highest_filled_state_percent": {"O 2p": 93, "Ra 6d": 1, "the rest": 6}, "shares_of_the_lowest_empty_state_percent": {"Ta 5d": 56, "Ac 6d": 29, "Ra 6d": 11, "O 2p": 1, "the rest": 4}}, "structure": {"cell": {"a": 10.793, "b": 6.235, "c": 6.311, "beta": 125.17}, "sites": [["Ra", "4i", 0.2478, 0, 0.7429], ["Ac", "2a", 0, 0, 0], ["Ta", "2d", 0, 0.5, 0.5], ["O", "4i", 0.2773, 0, 0.2163], ["O", "8j", 0.0334, 0.273, 0.3122]], "relaxed_in": "r²SCAN", "starting_structure": "a guess, made by putting other elements into another crystal's structure, with its cell estimated from like compounds, by learned potentials and a fit to DFT's volumes"}, "ground_state": {"method": "r²SCAN", "program": "our DFT code", "energy_above_hull_meV_per_atom": 0, "magnetic_order": "none"}, "run_times": {"this_property": ["Our DFT code, r²SCAN single point with density of states, 2 runs (10 atoms, 6×6×6 k-mesh, 13×13×13 k-mesh for the density of states): 31 to 32 s each on 16 vCPUs (AMD EPYC).", "Of these, the runs added for the analysis of the shells (methods run: r²SCAN) used 8.3 vCPU-minutes.", "Of these, the runs added for the analysis of the band edges (methods run: r²SCAN) used 8.5 vCPU-minutes.", "A calculation may also rest on runs that weren't added for it."]}}